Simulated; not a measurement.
{"series": "Pairs of a vacancy of Si with a defect between the sites in 4H-SiC, at the charge 0", "what_changes": "the partner", "about": "These values are gathered from the members' own records, and the series may have further members that aren't given here. A pair of members is compared in the methods that have both. The methods disagree on it if two put it in opposite orders, each by more than any stated margin, and it's otherwise too close to tell if one is within that margin. Signs are counted likewise. A percentage is null where the mean size is within the margin. Agreement between methods doesn't show that they're right.", "quantities": [{"quantity": "the relaxation volume, in Å³", "methods_and_checks": ["Plane-wave PAW DFT, from supercells' stresses, with each method on its own lattice. Against measurements, and as a share of their mean size, HSE06 missed the volumes of 12 dopants in Si, Ge, GaAs and diamond by 20% on average, the pressure shifts of 16 levels in Si, Ge, GaAs and InP by 19%, and the traceless dipoles of 6 defects in Si and diamond by 26%, with every clear sign right. Most of those levels' shifts are largely the band's own. No other host was checked, and so no oxide or nitride."], "members": [{"member": "an interstitial F", "HSE06": 7.4, "DD-r²SCAN": 7.3, "r²SCAN": 7.2}, {"member": "an interstitial H", "HSE06": 4.0, "DD-r²SCAN": 3.9, "r²SCAN": 3.8}], "agreement": {"margin": 0.7, "all methods": {"on_each_member's_sign": {"agree": 2, "disagree": 0}, "on_each_pair's_order": {"agree": 1, "disagree": 0}}, "DD-r²SCAN against HSE06": {"on_each_member's_sign": {"agree": 2, "disagree": 0}, "on_each_pair's_order": {"agree": 1, "disagree": 0}, "mean_difference": -0.1, "mean_absolute_difference_as_percent_of_the_mean_size": 1.8, "mean_absolute_difference_in_changes_between_members_as_percent_of_their_mean_size": 0.0}, "r²SCAN against HSE06": {"on_each_member's_sign": {"agree": 2, "disagree": 0}, "on_each_pair's_order": {"agree": 1, "disagree": 0}, "mean_difference": -0.2, "mean_absolute_difference_as_percent_of_the_mean_size": 3.5, "mean_absolute_difference_in_changes_between_members_as_percent_of_their_mean_size": 0.0}}}]}